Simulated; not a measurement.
{"material": "Fm-3m Pd(111) on P4₂/mnm MgF₂(101)", "family": "metals on semiconductors and insulators", "design": {"substrate": "MgF2", "film": "Pd", "fit": 1}, "method": "One abrupt interface between two stoichiometric slabs in vacuum, at 0 K, with the film strained to the substrate. Indices are on the axes of each space group's standard setting. Each crystal was relaxed beforehand in r²SCAN+rVV10 in VASP. The learned potential PET-MAD ranked its faces and endings, and with D3 chose the arrangement, and but for magnetic metals and some other magnets set the film's thinning and inner displacements and each slab's far face, which DFT holds as they are. r²SCAN+rVV10 in our DFT code (PAW, 480 eV, dipole correction) relaxed up to 6 Å on each side of the interface, and the same atoms of each slab alone, for up to three pairs of endings. The values are those of the pair with the highest work of separation less the cost of its two cuts, which is the potential's less what the bare slabs gain in DFT. Band edges are those of the unstrained bulk crystals in HSE06, plus any spin–orbit shift from r²SCAN in VASP, lined up by the atoms' potentials in each slab's middle, and followed to the interface along any field there.", "check_against_measurements": {"summary": "The barriers were compared with published measurements on 249 pairs, whatever face was measured and with a pair's two barriers related by its measured gap, and were 0.45 eV off for electrons and 0.53 for holes (root mean square), with the largest misses on wide gaps. Their differences between two substrates under one metal beat predicting none, though for electrons only narrowly without the gaps of over 5 eV, but those between two metals on one substrate didn't: they were 0.44 eV off against 0.38, though 70% of those measured at 0.2 eV or more had the right sign. The works were compared with those of 62 pairs, mostly from liquid drops on ceramics or glass and then raised by 28% (the median by which the solid metals' calculated surface energies exceed their liquids' measured surface tensions), and were 0.76 J/m² too high on average, most of all on nitrides, SiC and diamond, and their differences were worse than predicting none (1.04 against 0.54 J/m²). The dipole is unchecked. Where two metals' barriers were calculated to differ by 0.65 eV or more, the measured difference was typically a third of that, so a ranking of metals is the calculation's, and may not hold in real contacts. The 25 electron barriers that were calculated at 0.6 eV or less, with 1.5 eV or more for holes, were 0.5 eV too low on average. About a fifth of the library was added after this comparison: most of its magnets, ordered alloys and semimetals, every crystal of over 24 atoms, and those with Pr, Nd or a noble gas. Eleven electron barriers with those metals, seven of them Cr's, were then 0.77 eV off, or 0.43 without Cr on BN, which was 2.2 eV too low. Three more were stopped unfinished.", "properties": {"electron barrier": {"bar": "missed, with an error in a change of substrate of 0.63 eV, against a bar of 0.40 and 1.31 for predicting no change", "least_change_taken_as_resolved": "0.65 eV"}, "hole barrier": {"bar": "missed, with an error in a change of substrate of 0.80 eV, against a bar of 0.40 and 1.71 for predicting no change", "least_change_taken_as_resolved": "0.8 eV"}}, "failed": {"a barrier's change between two metals on one substrate": "an error of 0.44 eV, against a bar of 0.40 and 0.38 for predicting no change", "work of separation": "an error in a change of 1.04 J/m², against a bar of 0.45 and 0.54 for predicting no change"}}, "known_limit": "Against measurements of liquid metals on crystals with a gap, this method's works of separation did worse than predicting no change. They are those of ideal, clean faces, and can be many times the measured ones, above all on diamond, SiC and nitrides.", "warnings": ["Nothing tests how far the two crystals would react in time, or whether this interface could be grown. Other faces, endings or oxygen contents can give very different values."], "substrate": {"formula": "MgF2", "space_group": "P4_2/mnm", "lattice_lengths_A": [4.586, 4.586, 3.027], "face": "(101)", "cells_in_the_ending": 1, "outer_planes_before_relaxing": "F₂, Mg₂ at 0.8 Å, F₂ at 1.5 Å, F₂ at 2.5 Å", "on_the_relaxed_bare_face": "each element's outermost atom lies at a depth of 0.0 Å for F and 0.8 Å for Mg", "hse06_gap_eV": 9.63, "r2scan_rvv10_gap_without_spin_orbit_coupling_eV": 8.14, "spin_orbit_coupling_included": false, "bare_ionisation_energy_eV": 10.64, "bare_electron_affinity_eV": 1.01}, "film": {"formula": "Pd", "space_group": "Fm-3m", "lattice_lengths_A": [3.897, 3.897, 3.897], "face": "(111)", "cells_in_the_ending": 1, "outer_planes_before_relaxing": "Pd, Pd at 2.3 Å", "note": "The lattice lengths are the unstrained crystal's, and the bare levels the strained film's.", "bare_work_function_eV": 5.4}, "fit": "4 cells of Pd(111) on 1 of MgF₂(101), with [1-21] along [010], in 25.2 Å² and 72 atoms; the film is strained by −0.3% and −3.9% in the plane and +2.3% along its normal", "values": {"electron_barrier_eV": 4.11, "hole_barrier_eV": 5.52, "work_of_separation_J_per_m2": 0.63, "shortest_distance_across_A": 2.36, "interface_dipole_eV": 0.28}, "standard_errors": {}, "definitions": {"electron_barrier_eV": "The substrate's conduction edge less the Fermi level.", "hole_barrier_eV": "The Fermi level less the substrate's valence edge.", "work_of_separation_J_per_m2": "The energy to part the interface into two relaxed slabs, with the film still strained.", "shortest_distance_across_A": "The shortest distance between an atom of the substrate and one of the film.", "interface_dipole_eV": "How far joining raises the film's levels against the substrate's, from where a common vacuum level puts them."}, "search": ["the learned potential PET-MAD, with D3's dispersion, relaxed 32 placings, and has a work of separation of 0.78 J/m² for this one", "MgF₂ ends, before relaxing and in one cell of its face, in F₂, Mg₂ at 0.8 Å, F₂ at 1.5 Å, F₂ at 2.5 Å"], "other_endings": [], "bonding": "shortest distance across 2.36 Å (Pd–F, the film's atom first); contacts within 1.17 times their covalent radii and 0.7 Å of both atoms' shortest: Pd–Mg 7.9 per nm² at 3.20 Å", "structure": {"cell_A": [[4.586, 0.0, 0.0], [0.0, 5.495, 0.0], [0.0, 0.0, 46.08]], "symbols": "F F Mg Mg F F F F Mg Mg F F F F Mg Mg F F F F Mg Mg F F F F Mg Mg F F F F Mg Mg F F F F Mg Mg F F F F Mg Mg F F Pd Pd Pd Pd Pd Pd Pd Pd Pd Pd Pd Pd Pd Pd Pd Pd Pd Pd Pd Pd Pd Pd Pd Pd", "substrate_atoms": 48, "positions_from_the_learned_potential_A": [[1.38, 5.0, 6.62], [0.91, 2.26, 6.62], [0.13, 0.72, 7.41], [2.16, 3.47, 7.41], [3.19, 1.84, 8.08], [3.69, 4.58, 8.08], [1.39, 3.35, 9.2], [0.9, 0.6, 9.2], [4.57, 4.5, 9.91], [2.31, 1.75, 9.91], [3.19, 0.16, 10.68], [3.69, 2.9, 10.68], [1.39, 1.68, 11.69], [0.9, 4.43, 11.69], [0.0, 2.84, 12.45], [2.29, 0.09, 12.45], [3.2, 4.0, 13.22], [3.68, 1.25, 13.22], [1.39, 0.01, 14.21], [0.9, 2.76, 14.21], [0.0, 1.17, 14.98], [2.29, 3.92, 14.98], [3.2, 2.33, 15.74], [3.68, 5.08, 15.74], [1.39, 3.84, 16.74], [0.9, 1.1, 16.74], [0.0, 5.0, 17.5], [2.29, 2.25, 17.5], [3.2, 0.66, 18.27], [3.68, 3.41, 18.27], [1.39, 2.18, 19.26], [0.9, 4.92, 19.26], [0.0, 3.33, 20.03], [2.29, 0.59, 20.03], [3.19, 4.48, 20.79], [3.69, 1.74, 20.79], [1.41, 0.53, 21.82], [0.88, 3.28, 21.82], [0.0, 1.67, 22.56], [2.29, 4.42, 22.56], [3.16, 2.8, 23.29], [3.72, 0.05, 23.29], [1.43, 4.36, 24.4], [0.86, 1.62, 24.4], [4.55, 5.47, 25.08], [2.33, 2.72, 25.08], [3.17, 1.13, 25.76], [3.71, 3.88, 25.76], [4.54, 2.52, 39.46], [0.64, 1.14, 37.15], [1.34, 5.26, 34.88], [4.32, 2.52, 32.61], [0.44, 1.14, 30.33], [3.43, 1.14, 28.06], [4.54, 5.26, 39.46], [0.64, 3.89, 37.15], [1.34, 2.52, 34.88], [4.33, 5.27, 32.61], [0.44, 3.89, 30.34], [3.44, 3.89, 28.06], [2.25, 3.89, 39.46], [2.94, 2.52, 37.15], [3.63, 1.14, 34.88], [2.03, 3.89, 32.61], [2.73, 2.52, 30.34], [1.14, 2.52, 28.01], [2.25, 1.14, 39.46], [2.94, 5.27, 37.15], [3.63, 3.89, 34.88], [2.03, 1.14, 32.6], [2.73, 5.26, 30.34], [1.14, 5.26, 28.01]], "relaxed_positions_A": [[1.38, 5.0, 6.62], [0.91, 2.26, 6.62], [0.13, 0.72, 7.41], [2.16, 3.47, 7.41], [3.19, 1.84, 8.08], [3.69, 4.58, 8.08], [1.39, 3.35, 9.2], [0.9, 0.6, 9.2], [4.57, 4.5, 9.91], [2.31, 1.75, 9.91], [3.19, 0.16, 10.68], [3.69, 2.9, 10.68], [1.39, 1.68, 11.69], [0.9, 4.43, 11.69], [0.0, 2.84, 12.45], [2.29, 0.09, 12.45], [3.2, 4.0, 13.22], [3.68, 1.25, 13.22], [1.39, 0.01, 14.21], [0.9, 2.76, 14.21], [0.0, 1.17, 14.98], [2.29, 3.92, 14.98], [3.2, 2.33, 15.74], [3.68, 5.08, 15.74], [1.39, 3.84, 16.74], [0.9, 1.1, 16.74], [0.0, 5.0, 17.5], [2.29, 2.25, 17.5], [3.2, 0.66, 18.27], [3.68, 3.41, 18.27], [1.39, 2.18, 19.26], [0.9, 4.92, 19.26], [0.0, 3.33, 20.03], [2.29, 0.59, 20.03], [3.18, 4.48, 20.79], [3.7, 1.73, 20.79], [1.41, 0.53, 21.81], [0.88, 3.27, 21.81], [0.0, 1.66, 22.57], [2.29, 4.41, 22.57], [3.15, 2.78, 23.29], [3.73, 0.04, 23.29], [1.42, 4.34, 24.39], [0.87, 1.6, 24.39], [4.55, 5.45, 25.09], [2.33, 2.7, 25.09], [3.18, 1.12, 25.75], [3.7, 3.87, 25.75], [4.51, 2.52, 39.51], [0.62, 1.15, 37.21], [1.31, 5.27, 34.94], [4.32, 2.52, 32.65], [0.44, 1.15, 30.37], [3.43, 1.17, 28.1], [4.51, 5.27, 39.51], [0.62, 3.9, 37.21], [1.31, 2.52, 34.94], [4.32, 5.27, 32.66], [0.45, 3.9, 30.38], [3.44, 3.91, 28.1], [2.22, 3.9, 39.51], [2.91, 2.52, 37.21], [3.6, 1.15, 34.94], [2.03, 3.9, 32.66], [2.74, 2.53, 30.37], [1.14, 2.54, 28.06], [2.22, 1.15, 39.51], [2.91, 5.27, 37.21], [3.6, 3.9, 34.94], [2.03, 1.15, 32.65], [2.74, 5.27, 30.38], [1.15, 5.29, 28.06]], "largest_force_eV_per_A": 0.044}, "run_times": ["structure search with the learned potential PET-MAD and D3 (72 atoms): 162 s on 16 vCPUs (AMD EPYC).", "r²SCAN+rVV10 potentials and edges of a bulk crystal in our DFT code (6 atoms): 3 s on 16 vCPUs (AMD EPYC).", "HSE06 band edges of a bulk crystal in our DFT code (6 atoms): 5 s on 16 vCPUs (Intel Xeon).", "r²SCAN+rVV10 relaxation of a slab in our DFT code, 3 runs (24 to 72 atoms): 25 to 197 s each on 16 vCPUs (AMD EPYC).", "r²SCAN+rVV10 single point of a slab in our DFT code, 3 runs (24 to 72 atoms): 23 to 183 s each on 16 vCPUs (AMD EPYC, Intel Xeon)."]}